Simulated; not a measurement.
{"material": "P6₃/mmc Be(10-10) on P-1 HfZrO₄(101) [baddeleyite (-101)]", "family": "metals on semiconductors and insulators", "design": {"substrate": "HfZrO4", "film": "Be", "fit": 1}, "method": "One abrupt interface between two stoichiometric slabs in vacuum, at 0 K, with the film strained to the substrate. Indices are on the axes of each space group's standard setting. Each crystal was relaxed beforehand in r²SCAN+rVV10 in VASP. The learned potential PET-MAD ranked its faces and endings, and with D3 chose the arrangement, and but for magnetic metals and some other magnets set the film's thinning and inner displacements and each slab's far face, which DFT holds as they are. r²SCAN+rVV10 in our DFT code (PAW, 480 eV, dipole correction) relaxed up to 6 Å on each side of the interface, and the same atoms of each slab alone, for up to three pairs of endings. The values are those of the pair with the highest work of separation less the cost of its two cuts, which is the potential's less what the bare slabs gain in DFT. Band edges are those of the unstrained bulk crystals in HSE06, plus any spin–orbit shift from r²SCAN in VASP, lined up by the atoms' potentials in each slab's middle, and followed to the interface along any field there.", "check_against_measurements": {"summary": "The barriers were compared with published measurements on 249 pairs, whatever face was measured and with a pair's two barriers related by its measured gap, and were 0.45 eV off for electrons and 0.53 for holes (root mean square), with the largest misses on wide gaps. Their differences between two substrates under one metal beat predicting none, though for electrons only narrowly without the gaps of over 5 eV, but those between two metals on one substrate didn't: they were 0.44 eV off against 0.38, though 70% of those measured at 0.2 eV or more had the right sign. The works were compared with those of 62 pairs, mostly from liquid drops on ceramics or glass and then raised by 28% (the median by which the solid metals' calculated surface energies exceed their liquids' measured surface tensions), and were 0.76 J/m² too high on average, most of all on nitrides, SiC and diamond, and their differences were worse than predicting none (1.04 against 0.54 J/m²). The dipole is unchecked. Where two metals' barriers were calculated to differ by 0.65 eV or more, the measured difference was typically a third of that, so a ranking of metals is the calculation's, and may not hold in real contacts. The 25 electron barriers that were calculated at 0.6 eV or less, with 1.5 eV or more for holes, were 0.5 eV too low on average. About a fifth of the library was added after this comparison: most of its magnets, ordered alloys and semimetals, every crystal of over 24 atoms, and those with Pr, Nd or a noble gas. Eleven electron barriers with those metals, seven of them Cr's, were then 0.77 eV off, or 0.43 without Cr on BN, which was 2.2 eV too low. Three more were stopped unfinished.", "properties": {"electron barrier": {"bar": "missed, with an error in a change of substrate of 0.63 eV, against a bar of 0.40 and 1.31 for predicting no change", "least_change_taken_as_resolved": "0.65 eV"}, "hole barrier": {"bar": "missed, with an error in a change of substrate of 0.80 eV, against a bar of 0.40 and 1.71 for predicting no change", "least_change_taken_as_resolved": "0.8 eV"}}, "failed": {"a barrier's change between two metals on one substrate": "an error of 0.44 eV, against a bar of 0.40 and 0.38 for predicting no change", "work of separation": "an error in a change of 1.04 J/m², against a bar of 0.45 and 0.54 for predicting no change"}}, "known_limit": "Against measurements of liquid metals on crystals with a gap, this method's works of separation did worse than predicting no change. They are those of ideal, clean faces, and can be many times the measured ones, above all on diamond, SiC and nitrides.", "warnings": ["Under this face, HfZrO₄'s ordered cell has planes with unlike shares of Hf and Zr, where a random alloy's are alike. So its bare levels and the values belong to this ordering and ending, and needn't be the alloy's.", "HfZrO₄ is a small ordered cell, which stands for a crystal whose mixed atoms are usually disordered. Its gap and band edges may differ from a random one's by a few tenths of an eV.", "Nothing tests how far the two crystals would react in time, or whether this interface could be grown. Other faces, endings or oxygen contents can give very different values."], "caution": "Some of these results are doubtful; see the notes after them.", "substrate": {"formula": "HfZrO4", "space_group": "P-1", "lattice_lengths_A": [5.118, 5.194, 5.295], "face": "(101)", "cells_in_the_ending": 1, "outer_planes_before_relaxing": "O, HfO at 0.7 Å, HfO at 1.1 Å, O₂ at 1.9 Å (the cut goes through a plane of O₂, and leaves it partly filled, with O)", "on_the_relaxed_bare_face": "each element's outermost atom lies at a depth of 0.0 Å for O, 1.0 Å for Hf and 2.6 Å for Zr", "hse06_gap_eV": 5.37, "r2scan_rvv10_gap_without_spin_orbit_coupling_eV": 4.29, "spin_orbit_coupling_included": true, "bare_ionisation_energy_eV": 7.6, "bare_electron_affinity_eV": 2.23}, "film": {"formula": "Be", "space_group": "P6_3/mmc", "lattice_lengths_A": [2.261, 2.261, 3.574], "face": "(10-10)", "cells_in_the_ending": 1, "outer_planes_before_relaxing": "Be, Be at 0.7 Å, Be at 2.0 Å, Be at 2.6 Å", "note": "The lattice lengths are the unstrained crystal's, and the bare levels the strained film's.", "bare_work_function_eV": 4.44}, "fit": "9 cells of Be(10-10) on 2 of HfZrO₄(101), with [1-210] along [10-1], in 70.0 Å² and 228 atoms; the film is strained by −0.7% and −3.1% in the plane and +0.1% along its normal", "values": {"electron_barrier_eV": 0.91, "hole_barrier_eV": 4.46, "work_of_separation_J_per_m2": 1.42, "shortest_distance_across_A": 1.62, "interface_dipole_eV": 1.3}, "standard_errors": {"work_of_separation_J_per_m2": 0.01, "electron_barrier_eV": 0.08, "hole_barrier_eV": 0.08, "interface_dipole_eV": 0.02}, "definitions": {"electron_barrier_eV": "The substrate's conduction edge less the Fermi level.", "hole_barrier_eV": "The Fermi level less the substrate's valence edge.", "work_of_separation_J_per_m2": "The energy to part the interface into two relaxed slabs, with the film still strained.", "shortest_distance_across_A": "The shortest distance between an atom of the substrate and one of the film.", "interface_dipole_eV": "How far joining raises the film's levels against the substrate's, from where a common vacuum level puts them.", "standard_errors": "Rough allowances for tied endings, a field in a slab, charge in r²SCAN's bands or a semimetal's gap on the k-mesh. They aren't statistical, and leave out the method's own error."}, "search": ["the learned potential PET-MAD, with D3's dispersion, relaxed 32 placings of 2 pairs of endings, and has a work of separation of 1.63 J/m² for this one", "HfZrO₄ ends, before relaxing and in one cell of its face, in O, HfO at 0.7 Å, HfO at 1.1 Å, O₂ at 1.9 Å (the cut goes through a plane of O₂, and leaves it partly filled, with O)", "Be ends, before relaxing and in one cell of its face, in Be, Be at 0.7 Å, Be at 2.0 Å, Be at 2.6 Å", "HfZrO₄'s indices are on its ordered cell's axes, and its (101) is the (-101) face of its parent baddeleyite"], "other_endings": ["in the same DFT with HfZrO₄ ending in O, ZrO at 0.7 Å, ZrO at 1.1 Å, O₂ at 1.9 Å (the cut goes through a plane of O₂, and leaves it partly filled, with O), which ranks 0.03 J/m² behind: electron barrier 1.07 eV, hole barrier 4.30 eV, dipole +1.27 eV and work of separation 1.39 J/m², with a bare ionisation energy of 7.47 eV for HfZrO₄ and Be–O nearest across (its joined cell's furthest atom, of O, moved 0.65 Å)", "another pair of endings ties with the first, in this ranking or in the potential's alone, so its values could have come first"], "bonding": "shortest distance across 1.62 Å (Be–O, the film's atom first); contacts within 1.17 times their covalent radii and 0.7 Å of both atoms' shortest: Be–O 11.4 per nm² at 1.62–1.86 Å, Be–Hf 8.6 per nm² at 2.58–3.06 Å", "structure": {"cell_A": [[0.001, 6.738, 0.0], [-10.387, 0.0, 0.0], [0.0, 0.0, 44.8]], "symbols": "O Zr O O Zr O O Hf O O Hf O O Zr O O Zr O O Hf O O Hf O O Zr O O Zr O O Hf O O Hf O O Zr O O Zr O O Hf O O Hf O O Zr O O Zr O O Hf O O Hf O O Zr O O Zr O O Hf O O Hf O O Zr O O Zr O O Hf O O Hf O O Zr O O Zr O O Hf O O Hf O O Zr O O Zr O O Hf O O Hf O O Zr O O Zr O O Hf O O Hf O Be Be Be Be Be Be Be Be Be Be Be Be Be Be Be Be Be Be Be Be Be Be Be Be Be Be Be Be Be Be Be Be Be Be Be Be Be Be Be Be Be Be Be Be Be Be Be Be Be Be Be Be Be Be Be Be Be Be Be Be Be Be Be Be Be Be Be Be Be Be Be Be Be Be Be Be Be Be Be Be Be Be Be Be Be Be Be Be Be Be Be Be Be Be Be Be Be Be Be Be Be Be Be Be Be Be Be Be", "substrate_atoms": 120, "positions_from_the_learned_potential_A": [[-0.35, 0.86, 6.74], [-0.12, 5.8, 7.69], [-1.18, 3.84, 7.66], [-3.9, 4.19, 7.88], [-5.04, 2.32, 8.06], [-4.18, 0.34, 8.73], [-1.63, 6.02, 8.92], [-2.38, 4.04, 9.36], [-1.28, 2.04, 9.57], [-3.78, 2.52, 9.9], [-2.75, 0.57, 10.11], [-3.41, 5.34, 10.64], [-0.83, 4.21, 10.83], [-0.17, 2.32, 11.5], [-1.21, 0.32, 11.65], [-3.87, 0.79, 11.9], [-4.93, 5.52, 12.0], [-4.28, 3.59, 12.67], [-1.69, 2.49, 12.86], [-2.34, 0.53, 13.47], [-1.3, 5.29, 13.62], [-3.8, 5.77, 13.88], [-2.76, 3.79, 14.03], [-3.41, 1.84, 14.64], [-0.83, 0.73, 14.83], [-0.18, 5.52, 15.47], [-1.23, 3.54, 15.61], [-3.88, 4.02, 15.86], [-4.94, 2.03, 16.0], [-4.29, 0.09, 16.64], [-1.7, 5.72, 16.83], [-2.35, 3.77, 17.44], [-1.32, 1.78, 17.59], [-3.81, 2.27, 17.85], [-2.78, 0.28, 17.99], [-3.43, 5.07, 18.61], [-0.84, 3.96, 18.8], [-0.19, 2.02, 19.44], [-1.25, 0.03, 19.58], [-3.9, 0.51, 19.82], [-4.95, 5.27, 19.96], [-4.3, 3.32, 20.61], [-1.72, 2.21, 20.8], [-2.4, 0.26, 21.38], [-1.35, 5.03, 21.53], [-3.86, 5.5, 21.87], [-2.81, 3.51, 21.94], [-3.51, 1.59, 22.59], [-0.92, 0.42, 22.79], [-0.15, 5.24, 23.3], [-1.23, 3.32, 23.46], [-3.85, 3.76, 23.9], [-4.95, 1.76, 24.05], [-4.22, 6.55, 24.53], [-1.41, 5.32, 24.93], [-2.3, 3.44, 25.33], [-1.34, 1.59, 25.26], [-3.74, 1.97, 25.84], [-2.56, 0.05, 25.63], [-3.3, 4.93, 26.56], [-5.54, 0.86, 6.74], [-5.31, 5.8, 7.69], [-6.37, 3.84, 7.66], [-9.09, 4.19, 7.88], [-10.24, 2.32, 8.06], [-9.37, 0.34, 8.73], [-6.83, 6.02, 8.92], [-7.58, 4.04, 9.36], [-6.47, 2.04, 9.57], [-8.98, 2.52, 9.9], [-7.94, 0.57, 10.11], [-8.6, 5.34, 10.64], [-6.02, 4.21, 10.83], [-5.36, 2.32, 11.5], [-6.4, 0.32, 11.65], [-9.06, 0.79, 11.9], [-10.12, 5.52, 12.0], [-9.47, 3.59, 12.67], [-6.88, 2.49, 12.86], [-7.53, 0.53, 13.47], [-6.5, 5.29, 13.62], [-8.99, 5.77, 13.88], [-7.96, 3.79, 14.03], [-8.61, 1.84, 14.64], [-6.02, 0.73, 14.83], [-5.37, 5.52, 15.47], [-6.43, 3.54, 15.61], [-9.08, 4.02, 15.86], [-10.13, 2.03, 16.0], [-9.48, 0.09, 16.64], [-6.9, 5.72, 16.83], [-7.55, 3.77, 17.44], [-6.51, 1.78, 17.59], [-9.0, 2.27, 17.85], [-7.97, 0.28, 17.99], [-8.62, 5.07, 18.61], [-6.03, 3.96, 18.8], [-5.39, 2.02, 19.44], [-6.44, 0.03, 19.58], [-9.09, 0.51, 19.82], [-10.14, 5.27, 19.96], [-9.5, 3.32, 20.61], [-6.91, 2.21, 20.8], [-7.55, 0.26, 21.4], [-6.5, 5.02, 21.63], [-9.0, 5.5, 21.8], [-7.98, 3.5, 21.94], [-8.64, 1.59, 22.52], [-6.15, 0.44, 22.96], [-5.43, 5.25, 23.48], [-6.45, 3.27, 23.69], [-9.05, 3.76, 23.83], [-10.17, 1.78, 23.86], [-9.43, 6.59, 24.41], [-6.89, 5.38, 25.04], [-7.69, 3.48, 25.48], [-6.63, 1.62, 25.72], [-9.22, 2.03, 25.79], [-8.09, 0.1, 25.86], [-9.23, 4.91, 26.59], [-8.31, 6.11, 38.06], [-10.04, 4.99, 37.49], [-8.31, 0.5, 36.15], [-10.04, 6.11, 35.54], [-8.31, 6.11, 34.22], [-10.04, 4.98, 33.59], [-8.31, 0.49, 32.29], [-10.04, 6.1, 31.62], [-8.31, 6.13, 30.31], [-10.03, 5.01, 29.62], [-8.27, 0.5, 28.41], [-10.06, 6.09, 27.61], [-4.85, 6.11, 38.06], [-6.58, 4.99, 37.49], [-4.85, 0.5, 36.15], [-6.58, 6.11, 35.54], [-4.85, 6.11, 34.22], [-6.58, 4.98, 33.59], [-4.85, 0.49, 32.29], [-6.59, 6.11, 31.71], [-4.85, 6.12, 30.4], [-6.59, 4.97, 29.83], [-4.89, 0.51, 28.5], [-6.52, 6.07, 27.98], [-1.38, 6.11, 38.06], [-3.11, 4.99, 37.49], [-1.39, 0.5, 36.15], [-3.12, 6.11, 35.54], [-1.39, 6.11, 34.22], [-3.12, 4.98, 33.59], [-1.39, 0.49, 32.29], [-3.11, 6.1, 31.68], [-1.39, 6.12, 30.33], [-3.12, 5.0, 29.74], [-1.47, 0.5, 28.25], [-3.28, 6.01, 27.86], [-8.31, 1.62, 38.06], [-10.04, 0.5, 37.49], [-8.31, 2.74, 36.15], [-10.04, 1.62, 35.54], [-8.31, 1.61, 34.22], [-10.04, 0.49, 33.59], [-8.31, 2.74, 32.29], [-10.06, 1.63, 31.61], [-8.34, 1.62, 30.34], [-10.06, 0.48, 29.65], [-8.19, 2.7, 28.42], [-9.86, 1.66, 27.31], [-4.85, 1.62, 38.06], [-6.58, 0.5, 37.49], [-4.85, 2.74, 36.15], [-6.58, 1.62, 35.54], [-4.85, 1.61, 34.22], [-6.58, 0.49, 33.59], [-4.85, 2.74, 32.29], [-6.59, 1.61, 31.68], [-4.85, 1.61, 30.41], [-6.58, 0.52, 29.79], [-4.92, 2.72, 28.54], [-6.46, 1.65, 27.42], [-1.39, 1.62, 38.06], [-3.12, 0.5, 37.49], [-1.39, 2.74, 36.15], [-3.12, 1.62, 35.54], [-1.39, 1.61, 34.22], [-3.12, 0.49, 33.59], [-1.39, 2.74, 32.29], [-3.1, 1.62, 31.65], [-1.39, 1.62, 30.26], [-3.14, 0.5, 29.75], [-1.43, 2.76, 28.21], [-3.41, 1.69, 27.49], [-8.31, 3.87, 38.06], [-10.04, 2.74, 37.49], [-8.31, 4.99, 36.15], [-10.04, 3.86, 35.54], [-8.31, 3.86, 34.22], [-10.04, 2.74, 33.59], [-8.31, 4.98, 32.29], [-10.04, 3.86, 31.62], [-8.32, 3.84, 30.29], [-10.03, 2.72, 29.49], [-8.27, 4.97, 28.1], [-10.1, 3.93, 27.6], [-4.85, 3.87, 38.06], [-6.58, 2.74, 37.49], [-4.85, 4.99, 36.15], [-6.58, 3.86, 35.54], [-4.85, 3.86, 34.22], [-6.58, 2.74, 33.59], [-4.85, 4.98, 32.29], [-6.59, 3.87, 31.71], [-4.85, 3.84, 30.41], [-6.58, 2.72, 29.83], [-4.92, 4.97, 28.62], [-6.52, 3.87, 27.99], [-1.38, 3.87, 38.06], [-3.12, 2.74, 37.49], [-1.38, 4.99, 36.15], [-3.12, 3.86, 35.54], [-1.39, 3.86, 34.22], [-3.12, 2.74, 33.59], [-1.39, 4.98, 32.29], [-3.1, 3.86, 31.67], [-1.38, 3.84, 30.3], [-3.13, 2.71, 29.65], [-1.39, 5.01, 28.43], [-3.25, 3.95, 27.83]], "relaxed_positions_A": [[-0.35, 0.86, 6.74], [-0.12, 5.8, 7.69], [-1.18, 3.84, 7.66], [-3.9, 4.19, 7.88], [-5.04, 2.32, 8.06], [-4.18, 0.34, 8.73], [-1.63, 6.02, 8.92], [-2.38, 4.04, 9.36], [-1.28, 2.04, 9.57], [-3.78, 2.52, 9.9], [-2.75, 0.57, 10.11], [-3.41, 5.34, 10.64], [-0.83, 4.21, 10.83], [-0.17, 2.32, 11.5], [-1.21, 0.32, 11.65], [-3.87, 0.79, 11.9], [-4.93, 5.52, 12.0], [-4.28, 3.59, 12.67], [-1.69, 2.49, 12.86], [-2.34, 0.53, 13.47], [-1.3, 5.29, 13.62], [-3.8, 5.77, 13.88], [-2.76, 3.79, 14.03], [-3.41, 1.84, 14.64], [-0.83, 0.73, 14.83], [-0.18, 5.52, 15.47], [-1.23, 3.54, 15.61], [-3.88, 4.02, 15.86], [-4.94, 2.03, 16.0], [-4.29, 0.09, 16.64], [-1.7, 5.72, 16.83], [-2.35, 3.77, 17.44], [-1.32, 1.78, 17.59], [-3.81, 2.27, 17.85], [-2.78, 0.28, 17.99], [-3.43, 5.07, 18.61], [-0.84, 3.96, 18.8], [-0.19, 2.02, 19.44], [-1.25, 0.03, 19.58], [-3.9, 0.51, 19.82], [-4.95, 5.27, 19.96], [-4.3, 3.32, 20.61], [-1.72, 2.21, 20.8], [-2.4, 0.27, 21.41], [-1.35, 5.02, 21.51], [-3.85, 5.5, 21.85], [-2.8, 3.51, 21.96], [-3.5, 1.58, 22.6], [-0.88, 0.43, 22.74], [-0.15, 5.24, 23.32], [-1.23, 3.32, 23.44], [-3.88, 3.75, 23.88], [-4.98, 1.76, 24.06], [-4.26, 6.54, 24.54], [-1.48, 5.33, 24.85], [-2.33, 3.45, 25.33], [-1.36, 1.58, 25.22], [-3.76, 1.96, 25.82], [-2.59, 0.06, 25.65], [-3.3, 4.91, 26.53], [-5.54, 0.86, 6.74], [-5.31, 5.8, 7.69], [-6.37, 3.84, 7.66], [-9.09, 4.19, 7.88], [-10.24, 2.32, 8.06], [-9.37, 0.34, 8.73], [-6.83, 6.02, 8.92], [-7.58, 4.04, 9.36], [-6.47, 2.04, 9.57], [-8.98, 2.52, 9.9], [-7.94, 0.57, 10.11], [-8.6, 5.34, 10.64], [-6.02, 4.21, 10.83], [-5.36, 2.32, 11.5], [-6.4, 0.32, 11.65], [-9.06, 0.79, 11.9], [-10.12, 5.52, 12.0], [-9.47, 3.59, 12.67], [-6.88, 2.49, 12.86], [-7.53, 0.53, 13.47], [-6.5, 5.29, 13.62], [-8.99, 5.77, 13.88], [-7.96, 3.79, 14.03], [-8.61, 1.84, 14.64], [-6.02, 0.73, 14.83], [-5.37, 5.52, 15.47], [-6.43, 3.54, 15.61], [-9.08, 4.02, 15.86], [-10.13, 2.03, 16.0], [-9.48, 0.09, 16.64], [-6.9, 5.72, 16.83], [-7.55, 3.77, 17.44], [-6.51, 1.78, 17.59], [-9.0, 2.27, 17.85], [-7.97, 0.28, 17.99], [-8.62, 5.07, 18.61], [-6.03, 3.96, 18.8], [-5.39, 2.02, 19.44], [-6.44, 0.03, 19.58], [-9.09, 0.51, 19.82], [-10.14, 5.27, 19.96], [-9.5, 3.32, 20.61], [-6.91, 2.21, 20.8], [-7.55, 0.27, 21.43], [-6.5, 5.01, 21.61], [-8.99, 5.49, 21.78], [-7.97, 3.5, 21.97], [-8.64, 1.58, 22.51], [-6.14, 0.45, 22.93], [-5.44, 5.24, 23.49], [-6.47, 3.27, 23.68], [-9.07, 3.75, 23.82], [-10.17, 1.78, 23.88], [-9.44, 6.59, 24.43], [-6.94, 5.39, 24.96], [-7.7, 3.52, 25.54], [-6.61, 1.64, 25.73], [-9.21, 2.02, 25.78], [-8.08, 0.11, 25.88], [-9.26, 4.89, 26.58], [-8.3, 6.11, 38.1], [-10.03, 4.98, 37.53], [-8.31, 0.49, 36.2], [-10.04, 6.1, 35.59], [-8.31, 6.1, 34.26], [-10.04, 4.97, 33.64], [-8.31, 0.48, 32.34], [-10.03, 6.09, 31.65], [-8.31, 6.11, 30.32], [-10.03, 5.0, 29.65], [-8.25, 0.5, 28.43], [-10.07, 6.07, 27.58], [-4.84, 6.11, 38.1], [-6.57, 4.98, 37.53], [-4.84, 0.49, 36.2], [-6.57, 6.1, 35.59], [-4.85, 6.1, 34.26], [-6.58, 4.97, 33.64], [-4.85, 0.48, 32.34], [-6.59, 6.1, 31.74], [-4.85, 6.1, 30.44], [-6.58, 4.97, 29.86], [-4.89, 0.51, 28.53], [-6.52, 6.06, 27.99], [-1.38, 6.11, 38.1], [-3.11, 4.98, 37.53], [-1.38, 0.49, 36.2], [-3.11, 6.1, 35.59], [-1.38, 6.1, 34.26], [-3.11, 4.97, 33.64], [-1.38, 0.48, 32.34], [-3.11, 6.09, 31.71], [-1.39, 6.1, 30.37], [-3.12, 4.98, 29.75], [-1.49, 0.5, 28.2], [-3.28, 5.99, 27.87], [-8.31, 1.61, 38.1], [-10.04, 0.49, 37.53], [-8.31, 2.73, 36.2], [-10.04, 1.61, 35.59], [-8.31, 1.61, 34.26], [-10.04, 0.48, 33.64], [-8.31, 2.73, 32.34], [-10.05, 1.61, 31.62], [-8.33, 1.61, 30.35], [-10.05, 0.45, 29.67], [-8.19, 2.69, 28.43], [-9.87, 1.65, 27.32], [-4.84, 1.61, 38.1], [-6.57, 0.49, 37.53], [-4.84, 2.73, 36.2], [-6.58, 1.61, 35.59], [-4.85, 1.61, 34.26], [-6.58, 0.48, 33.64], [-4.85, 2.73, 32.34], [-6.59, 1.6, 31.71], [-4.85, 1.61, 30.42], [-6.57, 0.51, 29.82], [-4.92, 2.73, 28.57], [-6.43, 1.66, 27.45], [-1.38, 1.61, 38.1], [-3.11, 0.49, 37.53], [-1.38, 2.73, 36.2], [-3.11, 1.61, 35.59], [-1.38, 1.61, 34.26], [-3.11, 0.48, 33.64], [-1.38, 2.73, 32.34], [-3.1, 1.62, 31.67], [-1.38, 1.62, 30.25], [-3.14, 0.48, 29.79], [-1.44, 2.74, 28.18], [-3.45, 1.72, 27.48], [-8.3, 3.86, 38.1], [-10.04, 2.74, 37.53], [-8.3, 4.98, 36.2], [-10.04, 3.85, 35.59], [-8.31, 3.85, 34.26], [-10.04, 2.73, 33.64], [-8.31, 4.98, 32.34], [-10.03, 3.86, 31.64], [-8.31, 3.84, 30.3], [-10.02, 2.72, 29.51], [-8.27, 4.97, 28.16], [-10.1, 3.93, 27.61], [-4.84, 3.86, 38.1], [-6.57, 2.74, 37.53], [-4.84, 4.98, 36.2], [-6.58, 3.85, 35.59], [-4.85, 3.85, 34.26], [-6.58, 2.73, 33.64], [-4.84, 4.98, 32.34], [-6.59, 3.86, 31.74], [-4.85, 3.84, 30.45], [-6.57, 2.72, 29.84], [-4.92, 4.97, 28.66], [-6.52, 3.88, 27.97], [-1.38, 3.86, 38.1], [-3.11, 2.74, 37.53], [-1.38, 4.98, 36.2], [-3.11, 3.85, 35.59], [-1.38, 3.85, 34.26], [-3.11, 2.73, 33.64], [-1.38, 4.98, 32.34], [-3.1, 3.85, 31.69], [-1.37, 3.84, 30.31], [-3.13, 2.71, 29.68], [-1.38, 5.03, 28.47], [-3.25, 3.95, 27.83]], "largest_force_eV_per_A": 0.059}, "notes_on_the_results": {"warnings": ["HfZrO₄'s bare levels, and so the dipole, are those of its partly filled plane, and may be far from a real surface's. So may the line-up, where the crystals hardly bond."]}, "run_times": ["structure search with the learned potential PET-MAD and D3 (228 atoms): 394 s on 16 vCPUs (Intel Xeon).", "r²SCAN+rVV10 potentials and edges of a bulk crystal in our DFT code (12 atoms): 6 s on 16 vCPUs (AMD EPYC).", "HSE06 band edges of a bulk crystal in our DFT code (12 atoms): 9 s on 16 vCPUs (AMD EPYC).", "r²SCAN+rVV10 relaxation of a slab in our DFT code, 5 runs (108 to 228 atoms): 67 to 2,154 s each on 16 vCPUs (Intel Xeon).", "r²SCAN+rVV10 single point of a slab in our DFT code, 2 runs (228 atoms): 357 to 385 s each on 60 vCPUs (AMD EPYC, Intel Xeon).", "r²SCAN+rVV10 single point of a slab in our DFT code, 3 runs (108 to 120 atoms): 53 to 249 s each on 16 vCPUs (Intel Xeon)."]}